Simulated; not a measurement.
{"property": "local vibrational modes of a defect", "host": "monoclinic ZrO₂", "formula": "ZrO2", "defect": "C on a site of O paired with Mg on a site of Zr", "symbol": "C_O–Mg_Zr", "charge": "0", "space_group_of_the_host": "P2_1/c", "series": ["Local modes of C on a site of O paired with another defect, in monoclinic ZrO₂", "Local modes of C_O–Mg_Zr in monoclinic ZrO₂, by charge", "Local modes of C_O–Mg_Zr(0) across hosts"], "method": "Every value is calculated by DFT, and not measured, in the plane-wave PAW program VASP 6.6.1, and is in the meta-GGA r²SCAN unless it's under another method's name. The cell has 72 sites, on the lattice of r²SCAN in our DFT code, with one mean-value k-point, a cutoff of 500 eV and the PAW files C_GW_new, Mg, O_GW_new and Zr_sv_GW. Each run began with a rough one in PBEsol. The form and spin that it starts from were the lowest at this charge in HSE06, in a search of many sites, shapes and spins in our DFT code, on an earlier build, in which this charge is stable for some Fermi levels. That leaves out states whose carrier spreads into the host's bands. Such a search misses a lower form in about 4% of cases. r²SCAN relaxed that start, and moved the light atom (C#1) by ±0.02 Å along three axes. The other force constants began as the perfect supercell's in r²SCAN, with guessed springs for new bonds. Those that a local mode needs were then calculated, by further moves along it, until at least 95% of it lay along calculated moves. That analysis is by our own code. To compare methods, the screened hybrid HSE06 and the GGAs PBEsol and RPBE were each set to relax the defect in that cell, and to move it there along the highest of those modes, up to three (only the highest of a degenerate set), allowing for a small change in their shape. All keep that one lattice. Each method's own would change its values. There is no dispersion term, spin–orbit coupling, temperature or zero-point expansion of the lattice.", "lab_check": "For modes of heavier atoms, r²SCAN passed a check against 45 measured lines in semiconductors, with none in an oxide. It found no mode for one. Its harmonic values of the rest were 2.0% off on average and 9% at worst, and its changes between defects in one host were 8% off, with the right sign in 269 of the 270 that were over 3%. HSE06 was about 2% off, and PBEsol and RPBE 3 to 4% too low. Over both H and heavier atoms, 45 isotope shifts were 4.6% off. Most of the measured lines were read in abstracts, reviews and tables, and no mode in a gap of the host's bands was among them.", "known_error": "In 95 defects in oxides, nitrides and other crystals with wide gaps, a cell of about twice this size changed local modes by 0.5% on average and 2.6% at most, but for one that relaxed otherwise. A 2×2×2 k-mesh changed those of about 120 defects by 0.2% on average and 3% at most. Harder PAW files at 950 eV changed 115 defects' modes by 0.5% on average and 7% at most. Moving every atom changed three defects' by at most 0.2%. A mode near a band's edge can count as local in one cell and not in another, and one can be missed if it's weakly localised, above all in a gap, or if it lies mostly on a displaced neighbour. Under 1,000 cm⁻¹ HSE06's values, which come from its forces, are now and then rough. ", "definitions": "A local mode here lies outside the perfect crystal's phonon bands (over 1% above their top, or in a gap and 2.5% clear of them), and has at least 30% of its kinetic energy on the light atoms and their neighbours. The defect's other atoms may have modes of their own, which are given apart, and only where they were calculated and lie over 2% above the bands. The point group is that of the atoms within about 3 Å of the defect, to 0.05 Å. Modes that it makes degenerate are given as one, at their mean, since the cell's shape and its k-points can split them, and can lower the point group too. Wavenumbers are harmonic unless they're called anharmonic, and are for each element's commonest isotope. Whether a mode shows in infrared absorption or Raman scattering isn't calculated. A light atom's force constants and own wavenumbers are with every other atom held, along its three principal axes, and aren't lines of a spectrum. Its quartiles are those of the wavenumbers among which its kinetic energy along that axis is shared once all atoms move. Inside the host's bands these are rough, since they rest mostly on the perfect crystal's force constants, and are no sharp lines. A small v is a vacancy.", "notes": ["In the search this charge was stable over less than 0.15 eV of Fermi levels in HSE06, so it may not occur in equilibrium."], "structure_in_r²SCAN": {"shape": "One C lies between the sites, with 1 O at 1.32 Å, 3 Zr at 2.37 to 2.69 Å and 1 Mg at 2.39 Å. One Mg lies 0.31 Å from a 7-fold site of Zr, with 6 O at 2.00 to 2.32 Å and 1 C at 2.39 Å. A 3-fold site of O is empty, 1.16 Å from the C and 2.34 Å from the Mg. Those two atoms are 2.39 Å apart.", "point_group": "C1", "atoms_Å": {"C#1": "0.000 0.000 0.000", "O#2": "-0.022 0.044 1.318", "Zr#3": "1.635 0.814 -1.505", "Mg#4": "1.268 -1.666 1.150", "Zr#5": "-1.395 -1.852 -1.022", "Zr#6": "-1.869 1.261 1.473"}, "largest_force_left_eV/Å": 0.009}, "electrons_in_r²SCAN": {"net_spin_μB": 2, "moments_in_the_atoms'_spheres_μB": {"C#1": 0.7, "O#2": 0.22, "Zr#3": 0.08, "Zr#5": 0.07}, "least_gap_within_one_spin_at_the_k_point_eV": 2.43, "energies_of_other_net_spins_above_it_unrelaxed_eV": {"0 μB, with every electron paired (opposed spins weren't tried, and may lie lower)": 0.74, "4 μB": 4.42}}, "top_of_the_host's_phonon_bands_in_r²SCAN": "806 cm⁻¹, from the force constants of a perfect cell of 144 sites. Those lack the long-range field of the longest longitudinal optical waves, which may lie higher, or in a gap. Without that field a gap among the optical bands can also close, and a mode in it then isn't listed.", "local_modes": [{"r²SCAN_wavenumber_cm⁻¹": 1235, "degeneracy": 1, "lies": "53% above the host's phonon bands", "motion": "It mainly stretches O#2–C#1.", "shares_of_its_kinetic_energy": {"C#1": 0.6, "O#2": 0.39}, "moves_for_a_longest_of_1": {"C#1": "0.05 0.02 -1.00", "O#2": "0.01 0.00 0.70"}, "changes_of_bonds_with_those_moves": {"C#1–O#2": 1.7, "C#1–Zr#3": -0.69, "C#1–Mg#4": 0.48, "C#1–Zr#5": -0.37, "C#1–Zr#6": 0.58}, "isotopes_in_r²SCAN": [{"change": "¹³C in place of ¹²C at C#1", "wavenumber_cm⁻¹": 1206, "shift_cm⁻¹": -28.9}, {"change": "¹⁸O in place of ¹⁶O at O#2", "wavenumber_cm⁻¹": 1208, "shift_cm⁻¹": -27.2}], "by_method_cm⁻¹": {"r²SCAN": 1235, "HSE06": 1298, "PBEsol": 1255, "RPBE": 1237}, "methods'_range_as_%_of_their_mean": 5.0}], "light_atoms_in_r²SCAN": [{"atom": "C#1", "neighbours_Å": {"O#2": 1.319, "Zr#3": 2.366, "Mg#4": 2.389, "Zr#5": 2.534, "Zr#6": 2.693}, "principal_axes": [{"axis": "-0.07 -0.04 1.00", "force_constant_eV/Å²": 41.9, "own_wavenumber_cm⁻¹": 974, "quartiles_cm⁻¹": [260, 1240, 1240]}, {"axis": "-0.97 -0.21 -0.08", "force_constant_eV/Å²": 7.94, "own_wavenumber_cm⁻¹": 424, "quartiles_cm⁻¹": [320, 430, 500]}, {"axis": "-0.21 0.98 0.03", "force_constant_eV/Å²": 4.98, "own_wavenumber_cm⁻¹": 336, "quartiles_cm⁻¹": [230, 320, 380]}]}], "bonds_by_method_Å": {"C#1–O#2": {"r²SCAN": 1.319, "HSE06": 1.309, "PBEsol": 1.311, "RPBE": 1.32}}, "host_crystal": {"primitive_cell_Å": ["5.1534 0.0000 -0.0098", "0.0000 5.2249 0.0000", "-0.8617 0.0000 5.2606"], "supercell_matrices": {"72 sites": [[-1, 1, 1], [-1, -1, 1], [1, 0, 2]]}}, "run_times": ["r²SCAN relaxation, force constants and local modes, in VASP, in the small cell (72 atoms): 2,348 s on 16 vCPUs (Intel Xeon).", "HSE06 relaxation and displacements, in VASP, in the small cell (72 atoms): 4,052 s on 32 vCPUs (Intel Xeon).", "PBEsol relaxation and displacements, in VASP, in the small cell (72 atoms): 991 s on 16 vCPUs (AMD EPYC).", "RPBE relaxation and displacements, in VASP, in the small cell (72 atoms): 904 s on 16 vCPUs (AMD EPYC).", "r²SCAN single point at another spin, in VASP, in the small cell, 2 runs (72 atoms): 128 to 299 s each on 16 vCPUs (AMD EPYC)."]}